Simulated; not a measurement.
{"property": "segregation of a dopant, solute or vacancy to a planar fault", "host": "Ru", "host_structure": "hcp", "fault": "top of the slip by 1/3[1 -1 0 0] on (0 0 0 1)", "guest": "V on a site of Ru", "series": ["Guests on sites of Ru at the top of the slip by 1/3[1 -1 0 0] on (0 0 0 1) in hcp Ru"], "definition": "A segregation energy is that of the cell with the guest at a site, less that with it at the reference, 9.7 Å from the fault's middle. A negative one means that the fault binds the guest. The crystal has slipped by 0.56 of the vector, where its energy is highest, so a negative one lowers the barrier to slip.", "method": "r²SCAN, with plane waves and PAW, in a fixed periodic cell of 120 sites, in which the faults lie 21 Å apart and the guest 9.4 Å from its images. The learned potential PET-MAD, which knows no charge, relaxed 15 starts, with the guest or its neighbours pushed off each site. r²SCAN relaxed every atom, from each ideal site, keeping each start's symmetry, with each atomic plane's centre held sideways. The plane waves faded out smoothly about a cutoff of 450 eV, with Gaussian smearing of 0.2 eV, and energies are taken to zero width. It was relaxed on 4×4×1 k-points, and its energy is on 7×7×2. The DFT code's search for lower electronic states ran on each final structure, on the coarser mesh, and included magnetic ones. PBEsol and RPBE repeated the main sites as single points on r²SCAN's structures, at 360 and 360 eV. The structures were scaled by 0.996 for PBEsol and 1.011 for RPBE, which brings the pure host to that functional's own volume. There is no spin–orbit coupling, and no vibration or temperature. Neighbours are listed out to 3.22 Å, or to 1.22 times the nearest one's distance if that is more.", "known_errors": "These segregation energies haven't been checked against measurements. Wider or longer cells, or denser k-meshes, moved the energies of ten substitutional solutes in nonmagnetic elemental metals by 0.005 eV (5%) on average, and at most by 0.02. Larger cells weren't tried in compounds. A search with three times the starts and no symmetry changed one of 13 cases drawn at random, none of them an interstitial, by over 0.01 eV. That was Ni in TiN, by 0.06, which can leave its site in several directions. A metal's expansion is an estimate, corrected by the finer mesh's stress and a guessed stiffness, and can differ by 0.05 Å from its relaxed structure's.", "doubts": ["Some of these results are doubtful; see the notes after them."], "segregation_energy_on_the_site_nearest_the_fault's_middle_eV": {"r2SCAN": -0.13, "PBEsol": -0.117, "RPBE": -0.106}, "agreement": "The methods agree on the sign. They span 0.024, or 20% of their mean size.", "sites": [{"height_ang": -1.15, "segregation_energy_eV": {"r2SCAN": -0.13, "PBEsol": -0.117, "RPBE": -0.106}, "r2SCAN": {"without_the_guest": {"neighbours_ang": "3 Ru at 2.618, 2 Ru at 2.673, 6 Ru at 2.704, 1 Ru at 3.219", "bader_charge_e": -0.02}, "neighbours_ang": "2 Ru at 2.616, 2 Ru at 2.628, 2 Ru at 2.656, 1 Ru at 2.670, 2 Ru at 2.711, 2 Ru at 2.729, 1 Ru at 3.182", "move_off_the_site_ang": 0.04, "bader_charge_e": 1.15, "segregation_on_the_coarser_mesh_eV": -0.103}}, {"height_ang": -3.25, "segregation_energy_eV": {"r2SCAN": -0.063, "PBEsol": -0.054, "RPBE": -0.055}, "r2SCAN": {"without_the_guest": {"neighbours_ang": "3 Ru at 2.618, 3 Ru at 2.633, 6 Ru at 2.704", "bader_charge_e": 0.02}, "neighbours_ang": "1 Ru at 2.567, 2 Ru at 2.576, 3 Ru at 2.654, 4 Ru at 2.694, 2 Ru at 2.700", "move_off_the_site_ang": 0.04, "bader_charge_e": 1.18, "segregation_on_the_coarser_mesh_eV": -0.042}}, {"height_ang": -5.37, "segregation_energy_eV": {"r2SCAN": 0.029}, "r2SCAN": {"without_the_guest": {"neighbours_ang": "3 Ru at 2.633, 3 Ru at 2.654, 6 Ru at 2.704", "bader_charge_e": 0.0}, "neighbours_ang": "1 Ru at 2.613, 2 Ru at 2.618, 3 Ru at 2.644, 6 Ru at 2.698", "move_off_the_site_ang": 0.0, "bader_charge_e": 1.16, "segregation_on_the_coarser_mesh_eV": 0.031}}, {"height_ang": -7.52, "segregation_energy_eV": {"r2SCAN": 0.036}, "r2SCAN": {"without_the_guest": {"neighbours_ang": "3 Ru at 2.643, 3 Ru at 2.654, 6 Ru at 2.704", "bader_charge_e": -0.01}, "neighbours_ang": "3 Ru at 2.625, 2 Ru at 2.649, 1 Ru at 2.654, 6 Ru at 2.698", "move_off_the_site_ang": 0.01, "bader_charge_e": 1.16, "segregation_on_the_coarser_mesh_eV": 0.034}}, {"height_ang": 9.65, "role": "the reference", "stands_at_eV": 0.0, "r2SCAN": {"without_the_guest": {"neighbours_ang": "3 Ru at 2.636, 3 Ru at 2.643, 6 Ru at 2.704", "bader_charge_e": 0.0}, "neighbours_ang": "3 Ru at 2.624, 3 Ru at 2.631, 6 Ru at 2.697", "move_off_the_site_ang": 0.0, "bader_charge_e": 1.17}}], "change_in_the_fault's_energy_for_each_percent_of_those_sites_mJ_per_m2": {"about": "It's an estimate for dilute guests spread at random, with no segregation. One part sums the energies on the 6 atomic planes of Ru nearest the fault, and is uncertain by about 5.5, from the reference alone. The other is from the fault's own stress, as each per cent changes the lattice by −0.01%, taken as alike along all axes.", "r2SCAN": -8.4, "its_parts": {"from_the_sites": -8.3, "from_the_lattice": -0.1}}, "relaxation_volume_at_the_reference_from_the_cell's_pressure_r2SCAN_ang3": -0.4, "clean_fault_r2SCAN": {"energy_mJ_per_m2": 1026, "expansion_along_the_normal_ang": 0.11, "volume_for_each_site_ang3": 13.57}, "perfect_crystal_r2SCAN": {"space_group": "P6_3/mmc (194)", "unstrained_cell_to_which_the_indices_refer": {"a_ang": 2.704, "b_ang": 2.704, "c_ang": 4.263, "alpha": 90.0, "beta": 90.0, "gamma": 120.0}, "bulk_modulus_at_fixed_shape_and_sites_GPa": 338}, "structures_r2SCAN": {"about": "The atoms are those nearest the guest, in Å from it, with z along the fault's normal.", "cell_ang": [[8.113, -4.684, 0.0], [0.0, 9.368, 0.0], [0.0, 0.874, 21.427]], "at_a_height_of_-1.15_ang": ["V 0.000 0.000 0.000", "Ru -1.338 -0.746 -2.120", "Ru 1.338 -0.746 -2.120", "Ru -1.359 0.115 2.247", "Ru 1.359 0.115 2.247", "Ru -1.340 -2.293 -0.020", "Ru 1.340 -2.293 -0.020", "Ru 0.000 1.582 -2.151", "Ru 1.354 2.348 -0.035", "Ru -1.354 2.348 -0.035", "Ru 2.729 0.034 -0.050", "Ru -2.729 0.034 -0.050", "Ru 0.000 -2.228 2.272", "Ru 0.000 2.458 2.257", "Ru 0.000 -3.094 -2.123", "Ru 2.698 1.583 -2.134", "Ru -2.698 1.583 -2.134", "Ru -2.709 -2.227 2.269", "Ru 2.709 -2.227 2.269", "Ru 0.000 0.024 -4.247", "Ru 2.706 2.464 2.268", "Ru -2.706 2.464 2.268", "Ru 0.000 0.898 4.360", "Ru -2.701 -3.099 -2.136", "Ru 2.701 -3.099 -2.136", "Ru 4.051 0.121 2.272", "Ru -4.051 0.121 2.272", "Ru 0.000 -4.666 -0.032", "Ru -1.353 3.924 -2.138", "Ru -4.053 2.370 -0.039"], "at_the_reference": ["V 0.000 0.000 0.000", "Ru 1.344 0.775 2.117", "Ru 0.000 -1.552 2.116", "Ru -1.344 0.775 2.117", "Ru 1.344 0.776 -2.125", "Ru -1.344 0.776 -2.125", "Ru 0.000 -1.553 -2.125", "Ru 1.340 2.339 0.000", "Ru -1.340 2.339 0.000", "Ru 2.697 -0.009 0.001", "Ru -1.356 -2.332 0.000", "Ru 1.356 -2.332 0.000", "Ru -2.697 -0.009 0.001", "Ru -2.702 -1.560 2.120", "Ru 2.702 -1.560 2.120", "Ru 0.000 3.120 2.120", "Ru -2.702 -1.560 -2.129", "Ru 2.702 -1.560 -2.129", "Ru 0.000 3.121 -2.129", "Ru 0.000 -0.001 4.240", "Ru 0.000 -0.001 -4.260", "Ru 2.705 3.120 2.122", "Ru -2.705 3.120 2.122", "Ru 4.055 0.782 2.123", "Ru 1.351 -3.902 2.122", "Ru -4.055 0.782 2.123", "Ru -2.704 3.121 -2.130", "Ru 4.054 0.781 -2.132", "Ru -4.054 0.781 -2.132", "Ru -1.351 -3.903 -2.132"]}, "notes_on_the_results": {"doubts": ["The two farthest sites differ by 0.036 eV, or 28% of the largest energy near the fault, so the reference is that uncertain."]}, "run_times": ["r²SCAN relaxation of the perfect crystal, in the DFT code (2 atoms): 19 s on 8 vCPUs (AMD EPYC).", "r²SCAN single points of the perfect crystal, in the DFT code (10 atoms): 38 s on 8 vCPUs (AMD EPYC).", "r²SCAN relaxations and single points along a slip, in the DFT code, 2 runs (10 atoms): 110 to 1,107 s each on 16 vCPUs (AMD EPYC).", "a search of a guest's sites and forms on the learned potential PET-MAD (120 atoms): 38 s on 16 vCPUs (Intel Xeon).", "r²SCAN runs of the wide cell without a guest, in the DFT code, 2 runs (120 atoms): 120 to 1,197 s each on 16 vCPUs (AMD EPYC).", "r²SCAN relaxation and single point of a guest at one site, in the DFT code (120 atoms): 1,483 s on 32 vCPUs (AMD EPYC).", "r²SCAN relaxation and single point of a guest at one site, in the DFT code, 5 runs (120 atoms): 2,024 to 2,768 s each on 16 vCPUs (AMD EPYC).", "PBEsol search for the perfect crystal's volume, in the DFT code (2 atoms): 7 s on 8 vCPUs (AMD EPYC).", "PBEsol single points on r²SCAN's structures, in the DFT code, 3 runs (120 atoms): 827 to 1,008 s each on 16 vCPUs (AMD EPYC).", "RPBE search for the perfect crystal's volume, in the DFT code (2 atoms): 9 s on 8 vCPUs (AMD EPYC).", "RPBE single points on r²SCAN's structures, in the DFT code, 3 runs (120 atoms): 922 to 1,013 s each on 16 vCPUs (AMD EPYC)."]}